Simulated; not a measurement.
{"series": "Diffusion of N along the Σ3 (110) twist boundary of metals", "what_changes": "the host", "about": "These values are gathered from the members' own records, and the series may have further members that aren't given here. A pair of members is compared in the methods that have both. The methods disagree on it if two put it in opposite orders, each by more than any stated margin, and it's otherwise too close to tell if one is within that margin. Signs are counted likewise. A percentage is null where the mean size is within the margin. Agreement between methods doesn't show that they're right.", "quantities": [{"quantity": "activation energy in the easiest direction, in eV", "methods_and_checks": ["r²SCAN forms and saddles in the DFT code, from a learned potential's search, with the other methods as single points on those structures, scaled to their own lattices. They're at 0 K, with one defect in a small periodic cell. Each activation energy counts from the lowest state in its own cell, so a boundary that binds the mover can have a higher one than the crystal and still carry more. H, B, C, N and O were made to travel only as interstitials. This sort missed its lab check, of activation energies in metals. Differences between guests in one metal were off by 0.41 eV, or 148% of their measured size. Differences between metals' self-diffusion were off by 0.50 eV, or 54% of their measured size. Most guests' measurements are of the triple product, which includes segregation, and were compared with the route's top over the guest in the perfect crystal. The median of three of our higher-energy boundaries stood for a polycrystal. Each was taken in its easiest direction, though a real polycrystal needs the harder ones too."], "members": [{"member": "Mo (bcc)", "r²SCAN": 1.66, "PBEsol": 1.68, "RPBE": 1.5}, {"member": "W (bcc)", "r²SCAN": 1.81, "PBEsol": 1.78, "RPBE": 1.6}], "agreement": {"margin": 0.05, "all methods": {"on_each_member's_sign": {"agree": 2, "disagree": 0}, "on_each_pair's_order": {"agree": 1, "disagree": 0}}, "PBEsol against r²SCAN": {"on_each_member's_sign": {"agree": 2, "disagree": 0}, "on_each_pair's_order": {"agree": 1, "disagree": 0}, "mean_difference": -0.005, "mean_absolute_difference_as_percent_of_the_mean_size": 1.4, "mean_absolute_difference_in_changes_between_members_as_percent_of_their_mean_size": 33.3}, "RPBE against r²SCAN": {"on_each_member's_sign": {"agree": 2, "disagree": 0}, "on_each_pair's_order": {"agree": 1, "disagree": 0}, "mean_difference": -0.185, "mean_absolute_difference_as_percent_of_the_mean_size": 10.7, "mean_absolute_difference_in_changes_between_members_as_percent_of_their_mean_size": 33.3}}}, {"quantity": "segregation energy of the lowest state, in eV (negative where it's bound)", "methods_and_checks": ["r²SCAN forms and saddles in the DFT code, from a learned potential's search, with the other methods as single points on those structures, scaled to their own lattices. They're at 0 K, with one defect in a small periodic cell. Each activation energy counts from the lowest state in its own cell, so a boundary that binds the mover can have a higher one than the crystal and still carry more. H, B, C, N and O were made to travel only as interstitials. This sort missed its lab check, of activation energies in metals. Differences between guests in one metal were off by 0.41 eV, or 148% of their measured size. Differences between metals' self-diffusion were off by 0.50 eV, or 54% of their measured size. Most guests' measurements are of the triple product, which includes segregation, and were compared with the route's top over the guest in the perfect crystal. The median of three of our higher-energy boundaries stood for a polycrystal. Each was taken in its easiest direction, though a real polycrystal needs the harder ones too."], "members": [{"member": "Mo (bcc)", "r²SCAN": -1.37, "PBEsol": -1.35, "RPBE": -1.26}, {"member": "W (bcc)", "r²SCAN": -1.71, "PBEsol": -1.67, "RPBE": -1.56}], "agreement": {"margin": 0.05, "all methods": {"on_each_member's_sign": {"agree": 2, "disagree": 0}, "on_each_pair's_order": {"agree": 1, "disagree": 0}}, "PBEsol against r²SCAN": {"on_each_member's_sign": {"agree": 2, "disagree": 0}, "on_each_pair's_order": {"agree": 1, "disagree": 0}, "mean_difference": 0.03, "mean_absolute_difference_as_percent_of_the_mean_size": 1.9, "mean_absolute_difference_in_changes_between_members_as_percent_of_their_mean_size": 5.9}, "RPBE against r²SCAN": {"on_each_member's_sign": {"agree": 2, "disagree": 0}, "on_each_pair's_order": {"agree": 1, "disagree": 0}, "mean_difference": 0.13, "mean_absolute_difference_as_percent_of_the_mean_size": 8.4, "mean_absolute_difference_in_changes_between_members_as_percent_of_their_mean_size": 11.8}}}, {"quantity": "activation energy in the easiest direction less the perfect crystal's, in eV", "methods_and_checks": ["r²SCAN forms and saddles in the DFT code, from a learned potential's search, with the other methods as single points on those structures, scaled to their own lattices. They're at 0 K, with one defect in a small periodic cell. Each activation energy counts from the lowest state in its own cell, so a boundary that binds the mover can have a higher one than the crystal and still carry more. H, B, C, N and O were made to travel only as interstitials. This sort missed its lab check, of activation energies in metals. Differences between guests in one metal were off by 0.41 eV, or 148% of their measured size. Differences between metals' self-diffusion were off by 0.50 eV, or 54% of their measured size. Most guests' measurements are of the triple product, which includes segregation, and were compared with the route's top over the guest in the perfect crystal. The median of three of our higher-energy boundaries stood for a polycrystal. Each was taken in its easiest direction, though a real polycrystal needs the harder ones too."], "members": [{"member": "Mo (bcc)", "r²SCAN": 0.87, "PBEsol": 0.89, "RPBE": 0.81}, {"member": "W (bcc)", "r²SCAN": 0.98, "PBEsol": 1.02, "RPBE": 0.92}], "agreement": {"margin": 0.05, "all methods": {"on_each_member's_sign": {"agree": 2, "disagree": 0}, "on_each_pair's_order": {"agree": 1, "disagree": 0}}, "PBEsol against r²SCAN": {"on_each_member's_sign": {"agree": 2, "disagree": 0}, "on_each_pair's_order": {"agree": 1, "disagree": 0}, "mean_difference": 0.03, "mean_absolute_difference_as_percent_of_the_mean_size": 3.2, "mean_absolute_difference_in_changes_between_members_as_percent_of_their_mean_size": 18.2}, "RPBE against r²SCAN": {"on_each_member's_sign": {"agree": 2, "disagree": 0}, "on_each_pair's_order": {"agree": 1, "disagree": 0}, "mean_difference": -0.06, "mean_absolute_difference_as_percent_of_the_mean_size": 6.5, "mean_absolute_difference_in_changes_between_members_as_percent_of_their_mean_size": 0.0}}}, {"quantity": "activation energy of that mover's dilute flux in the easiest direction less the perfect crystal's, in eV (with the segregation energy counted)", "methods_and_checks": ["r²SCAN forms and saddles in the DFT code, from a learned potential's search, with the other methods as single points on those structures, scaled to their own lattices. They're at 0 K, with one defect in a small periodic cell. Each activation energy counts from the lowest state in its own cell, so a boundary that binds the mover can have a higher one than the crystal and still carry more. H, B, C, N and O were made to travel only as interstitials. This sort missed its lab check, of activation energies in metals. Differences between guests in one metal were off by 0.41 eV, or 148% of their measured size. Differences between metals' self-diffusion were off by 0.50 eV, or 54% of their measured size. Most guests' measurements are of the triple product, which includes segregation, and were compared with the route's top over the guest in the perfect crystal. The median of three of our higher-energy boundaries stood for a polycrystal. Each was taken in its easiest direction, though a real polycrystal needs the harder ones too."], "members": [{"member": "Mo (bcc)", "r²SCAN": -0.5, "PBEsol": -0.46, "RPBE": -0.44}, {"member": "W (bcc)", "r²SCAN": -0.73, "PBEsol": -0.66, "RPBE": -0.64}], "agreement": {"margin": 0.05, "all methods": {"on_each_member's_sign": {"agree": 2, "disagree": 0}, "on_each_pair's_order": {"agree": 1, "disagree": 0}}, "PBEsol against r²SCAN": {"on_each_member's_sign": {"agree": 2, "disagree": 0}, "on_each_pair's_order": {"agree": 1, "disagree": 0}, "mean_difference": 0.055, "mean_absolute_difference_as_percent_of_the_mean_size": 8.9, "mean_absolute_difference_in_changes_between_members_as_percent_of_their_mean_size": 13.0}, "RPBE against r²SCAN": {"on_each_member's_sign": {"agree": 2, "disagree": 0}, "on_each_pair's_order": {"agree": 1, "disagree": 0}, "mean_difference": 0.075, "mean_absolute_difference_as_percent_of_the_mean_size": 12.2, "mean_absolute_difference_in_changes_between_members_as_percent_of_their_mean_size": 13.0}}}]}